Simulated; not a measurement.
{"material": "Pnnm CrB₄(101) on P-4m2 AlGaAs₂(001) [zincblende (100)]", "family": "metals on semiconductors and insulators", "design": {"substrate": "AlGaAs2", "film": "CrB4", "fit": 1}, "method": "One abrupt interface between two stoichiometric slabs in vacuum, at 0 K, with the film strained to the substrate. Indices are on the axes of each space group's standard setting. Each crystal was relaxed beforehand in r²SCAN+rVV10 in VASP. The learned potential PET-MAD ranked its faces and endings, and with D3 chose the arrangement, and but for magnetic metals and some other magnets set the film's thinning and inner displacements and each slab's far face, which DFT holds as they are. r²SCAN+rVV10 in our DFT code (PAW, 480 eV, dipole correction) relaxed up to 6 Å on each side of the interface, and the same atoms of each slab alone, for up to three pairs of endings. The values are those of the pair with the highest work of separation less the cost of its two cuts, which is the potential's less what the bare slabs gain in DFT. Band edges are those of the unstrained bulk crystals in HSE06, plus any spin–orbit shift from r²SCAN in VASP, lined up by the atoms' potentials in each slab's middle, and followed to the interface along any field there.", "check_against_measurements": {"summary": "The barriers were compared with published measurements on 249 pairs, whatever face was measured and with a pair's two barriers related by its measured gap, and were 0.45 eV off for electrons and 0.53 for holes (root mean square), with the largest misses on wide gaps. Their differences between two substrates under one metal beat predicting none, though for electrons only narrowly without the gaps of over 5 eV, but those between two metals on one substrate didn't: they were 0.44 eV off against 0.38, though 70% of those measured at 0.2 eV or more had the right sign. The works were compared with those of 62 pairs, mostly from liquid drops on ceramics or glass and then raised by 28% (the median by which the solid metals' calculated surface energies exceed their liquids' measured surface tensions), and were 0.76 J/m² too high on average, most of all on nitrides, SiC and diamond, and their differences were worse than predicting none (1.04 against 0.54 J/m²). The dipole is unchecked. Where two metals' barriers were calculated to differ by 0.65 eV or more, the measured difference was typically a third of that, so a ranking of metals is the calculation's, and may not hold in real contacts. The 25 electron barriers that were calculated at 0.6 eV or less, with 1.5 eV or more for holes, were 0.5 eV too low on average. About a fifth of the library was added after this comparison: most of its magnets, ordered alloys and semimetals, every crystal of over 24 atoms, and those with Pr, Nd or a noble gas. Eleven electron barriers with those metals, seven of them Cr's, were then 0.77 eV off, or 0.43 without Cr on BN, which was 2.2 eV too low. Three more were stopped unfinished.", "properties": {"electron barrier": {"bar": "missed, with an error in a change of substrate of 0.63 eV, against a bar of 0.40 and 1.31 for predicting no change", "least_change_taken_as_resolved": "0.65 eV"}, "hole barrier": {"bar": "missed, with an error in a change of substrate of 0.80 eV, against a bar of 0.40 and 1.71 for predicting no change", "least_change_taken_as_resolved": "0.8 eV"}}, "failed": {"a barrier's change between two metals on one substrate": "an error of 0.44 eV, against a bar of 0.40 and 0.38 for predicting no change", "work of separation": "an error in a change of 1.04 J/m², against a bar of 0.45 and 0.54 for predicting no change"}}, "warnings": ["Under this face, AlGaAs₂'s ordered cell has planes with unlike shares of Ga and Al, where a random alloy's are alike. So its bare levels and the values belong to this ordering and ending, and needn't be the alloy's.", "AlGaAs₂ is a small ordered cell, which stands for a crystal whose mixed atoms are usually disordered. Its gap and band edges may differ from a random one's by a few tenths of an eV.", "Nothing tests how far the two crystals would react in time, or whether this interface could be grown. Other faces, endings or oxygen contents can give very different values."], "caution": "Some of these results are doubtful; see the notes after them.", "substrate": {"formula": "AlGaAs2", "space_group": "P-4m2", "lattice_lengths_A": [3.996, 3.996, 5.672], "face": "(001)", "cells_in_the_ending": 2, "outer_planes_before_relaxing": "Ga, As₂ at 1.4 Å, Al₂ at 2.8 Å", "on_the_relaxed_bare_face": "each element's outermost atom lies at a depth of 0.0 Å for Ga, 0.1 Å for As and 1.6 Å for Al", "hse06_gap_eV": 1.75, "r2scan_rvv10_gap_without_spin_orbit_coupling_eV": 1.46, "spin_orbit_coupling_included": true, "bare_ionisation_energy_eV": 5.21, "bare_electron_affinity_eV": 3.46}, "film": {"formula": "CrB4", "space_group": "Pnnm", "lattice_lengths_A": [4.706, 5.452, 2.845], "face": "(101)", "cells_in_the_ending": 1, "outer_planes_before_relaxing": "B₄, Cr₂ at 0.5 Å, B₄ at 1.0 Å, B₄ at 2.5 Å", "on_the_relaxed_bare_face": "each element's outermost atom lies at a depth of 0.0 Å for B and 0.5 Å for Cr", "note": "The lattice lengths are the unstrained crystal's, and the bare levels the strained film's.", "bare_work_function_eV": 5.29}, "fit": "1 cell of CrB₄(101) on 2 of AlGaAs₂(001), with [10-1] along [110], in 31.9 Å² and 82 atoms; the film is strained by +3.7% and +2.8% in the plane and −0.9% along its normal", "values": {"electron_barrier_eV": 0.76, "hole_barrier_eV": 0.99, "work_of_separation_J_per_m2": 1.62, "shortest_distance_across_A": 2.13, "interface_dipole_eV": 1.07}, "standard_errors": {}, "definitions": {"electron_barrier_eV": "The substrate's conduction edge less the Fermi level.", "hole_barrier_eV": "The Fermi level less the substrate's valence edge.", "work_of_separation_J_per_m2": "The energy to part the interface into two relaxed slabs, with the film still strained.", "shortest_distance_across_A": "The shortest distance between an atom of the substrate and one of the film.", "interface_dipole_eV": "How far joining raises the film's levels against the substrate's, from where a common vacuum level puts them."}, "search": ["the learned potential PET-MAD, with D3's dispersion, relaxed 32 placings, and has a work of separation of 1.76 J/m² for this one", "AlGaAs₂(001) is made neutral by a partly filled outer plane, and ends, before relaxing and in 2 cells of its face, in Ga, As₂ at 1.4 Å, Al₂ at 2.8 Å", "CrB₄ ends, before relaxing and in one cell of its face, in B₄, Cr₂ at 0.5 Å, B₄ at 1.0 Å, B₄ at 2.5 Å", "AlGaAs₂'s indices are on its ordered cell's axes, and its (001) is the (100) face of its parent zincblende"], "other_endings": [], "bonding": "shortest distance across 2.13 Å (B–Ga, the film's atom first); contacts within 1.17 times their covalent radii and 0.7 Å of both atoms' shortest: B–Ga 3.1 per nm² at 2.13 Å, B–As 3.1 per nm² at 2.21 Å, Cr–Ga 3.1 per nm² at 2.53 Å, Cr–As 6.3 per nm² at 2.58–2.69 Å", "structure": {"cell_A": [[3.996, 3.996, 0.0], [-3.996, 3.996, 0.0], [0.0, 0.0, 46.08]], "symbols": "Ga As As Al Al As As Ga Ga As As Al Al As As Ga Ga As As Al Al As As Ga Ga As As Al Al As As Ga B B B B Cr Cr B B B B B B B B Cr Cr B B B B B B B B Cr Cr B B B B B B B B Cr Cr B B B B B B B B Cr Cr B B B B", "substrate_atoms": 32, "positions_from_the_learned_potential_A": [[4.0, 4.0, 6.86], [0.0, 5.71, 6.91], [-0.0, 2.28, 6.9], [-2.0, 5.99, 8.4], [2.0, 5.99, 8.4], [2.0, 3.99, 9.84], [-2.0, 3.99, 9.84], [0.0, 0.0, 11.25], [0.0, 4.0, 11.25], [0.0, 5.99, 12.67], [0.0, 2.0, 12.67], [2.0, 2.0, 14.09], [-2.0, 2.0, 14.09], [2.0, 4.0, 15.5], [-2.0, 4.0, 15.5], [0.0, 0.0, 16.92], [0.0, 4.0, 16.92], [0.0, 5.99, 18.34], [0.0, 2.0, 18.34], [2.0, 2.0, 19.76], [-2.0, 2.0, 19.76], [2.0, 4.0, 21.17], [-2.0, 4.0, 21.17], [0.0, 7.98, 22.6], [-0.0, 4.02, 22.57], [0.01, 5.97, 24.04], [-0.02, 2.03, 23.97], [1.95, 1.98, 25.39], [-1.95, 2.0, 25.46], [2.3, 3.92, 26.84], [-2.25, 4.02, 26.82], [-0.01, 4.7, 27.29], [-0.57, 4.83, 39.22], [-1.94, 2.19, 39.22], [-1.57, 6.17, 39.07], [-0.59, 1.2, 39.07], [1.44, 4.21, 38.81], [-2.55, 4.2, 38.81], [0.45, 6.14, 38.59], [-0.62, 3.22, 38.59], [3.38, 3.57, 38.47], [0.8, 2.15, 38.47], [-1.55, 3.79, 37.03], [1.02, 5.22, 37.03], [-2.59, 5.22, 36.88], [2.45, 4.17, 36.89], [0.42, 3.19, 36.46], [0.42, 7.18, 36.46], [-0.57, 5.13, 36.07], [-1.63, 2.19, 36.08], [2.35, 2.54, 35.96], [-0.22, 1.12, 35.96], [-2.57, 2.78, 34.61], [0.01, 4.2, 34.61], [-3.67, 4.17, 34.49], [1.4, 3.09, 34.5], [-0.64, 2.13, 34.09], [-0.64, 6.12, 34.09], [-1.6, 4.08, 33.68], [1.32, 5.16, 33.68], [1.3, 1.48, 33.57], [2.71, 4.05, 33.57], [0.37, 5.71, 32.22], [-1.06, 3.13, 32.22], [-0.7, 7.11, 32.1], [0.36, 2.06, 32.1], [2.3, 5.06, 31.68], [-1.7, 5.06, 31.71], [-2.68, 3.04, 31.29], [0.28, 4.09, 31.32], [0.26, 0.46, 31.15], [1.69, 3.01, 31.16], [-0.65, 4.67, 29.83], [1.85, 6.1, 29.76], [-1.65, 6.11, 29.63], [-0.67, 1.02, 29.65], [1.3, 4.04, 29.35], [-2.69, 4.07, 29.34], [0.22, 6.05, 28.97], [-0.7, 3.04, 29.16], [3.26, 3.47, 28.73], [0.68, 2.05, 29.06]], "relaxed_positions_A": [[4.0, 4.0, 6.86], [0.0, 5.71, 6.91], [-0.0, 2.28, 6.9], [-2.0, 5.99, 8.4], [2.0, 5.99, 8.4], [2.0, 3.99, 9.84], [-2.0, 3.99, 9.84], [0.0, 0.0, 11.25], [0.0, 4.0, 11.25], [0.0, 5.99, 12.67], [0.0, 2.0, 12.67], [2.0, 2.0, 14.09], [-2.0, 2.0, 14.09], [2.0, 4.0, 15.5], [-2.0, 4.0, 15.5], [0.0, 0.0, 16.92], [0.0, 4.0, 16.92], [0.0, 5.99, 18.34], [0.0, 2.0, 18.34], [2.0, 2.0, 19.76], [-2.0, 2.0, 19.76], [2.0, 4.0, 21.17], [-2.0, 4.0, 21.17], [-0.0, 7.98, 22.6], [-0.0, 4.03, 22.57], [0.01, 5.98, 24.05], [-0.03, 2.03, 23.97], [1.93, 1.98, 25.4], [-1.94, 2.03, 25.49], [2.35, 3.92, 26.84], [-2.17, 4.04, 26.86], [0.07, 4.76, 27.27], [-0.52, 4.83, 39.3], [-1.89, 2.19, 39.3], [-1.52, 6.17, 39.15], [-0.54, 1.19, 39.15], [1.49, 4.21, 38.89], [-2.5, 4.2, 38.89], [0.5, 6.14, 38.66], [-0.57, 3.22, 38.67], [3.43, 3.57, 38.55], [0.86, 2.15, 38.54], [-1.5, 3.79, 37.1], [1.07, 5.22, 37.1], [-2.54, 5.22, 36.96], [2.5, 4.17, 36.96], [0.47, 3.19, 36.54], [0.47, 7.18, 36.54], [-0.52, 5.13, 36.15], [-1.58, 2.19, 36.15], [2.4, 2.54, 36.03], [-0.17, 1.12, 36.03], [-2.52, 2.78, 34.68], [0.06, 4.2, 34.69], [-3.62, 4.17, 34.57], [1.45, 3.09, 34.57], [-0.59, 2.12, 34.17], [-0.59, 6.12, 34.16], [-1.55, 4.08, 33.76], [1.37, 5.16, 33.76], [1.35, 1.48, 33.64], [2.76, 4.05, 33.64], [0.42, 5.72, 32.27], [-1.0, 3.12, 32.28], [-0.69, 7.1, 32.16], [0.4, 2.02, 32.16], [2.34, 5.05, 31.74], [-1.64, 5.05, 31.76], [-2.6, 3.02, 31.33], [0.32, 4.11, 31.38], [0.3, 0.42, 31.22], [1.72, 3.0, 31.22], [-0.62, 4.67, 29.88], [1.92, 6.06, 29.79], [-1.64, 6.05, 29.67], [-0.64, 0.96, 29.7], [1.32, 3.97, 29.32], [-2.65, 4.03, 29.39], [0.27, 6.01, 28.98], [-0.66, 3.03, 29.17], [3.3, 3.41, 28.76], [0.7, 2.0, 29.09]], "largest_force_eV_per_A": 0.022}, "notes_on_the_results": {"known_limit": "Against measurements of liquid metals on crystals with a gap, this method's works of separation did worse than predicting no change. They are those of ideal, clean faces, and can be many times the measured ones, above all on diamond, SiC and nitrides. ", "warnings": ["AlGaAs₂'s bare levels, and so the dipole, are those of its partly filled plane, and may be far from a real surface's. So may the line-up, where the crystals hardly bond.", "The joined cell has rearranged, moving an atom of Ga in AlGaAs₂ by 1.3 Å, and another search could end elsewhere.", "Alone, the slab of AlGaAs₂ has rearranged, moving an atom of Ga by 1.2 Å. Its bare levels are that slab's, and the work is measured against it."]}, "run_times": ["structure search with the learned potential PET-MAD and D3 (82 atoms): 215 s on 16 vCPUs (AMD EPYC).", "r²SCAN+rVV10 potentials and edges of a bulk crystal in our DFT code (4 atoms): 7 s on 16 vCPUs (Intel Xeon).", "HSE06 band edges of a bulk crystal in our DFT code (4 atoms): 9 s on 16 vCPUs (AMD EPYC).", "r²SCAN+rVV10 relaxation of a slab in our DFT code, 3 runs (32 to 82 atoms): 67 to 403 s each on 16 vCPUs (Intel Xeon).", "r²SCAN+rVV10 single point of a slab in our DFT code, 3 runs (32 to 82 atoms): 43 to 239 s each on 16 vCPUs (Intel Xeon)."]}